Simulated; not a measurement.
{"material": "P-42₁c Pd₄S(001) on Fm-3m CaS(100)", "family": "metals on semiconductors and insulators", "design": {"substrate": "CaS", "film": "Pd4S", "fit": 1}, "method": "One abrupt interface between two stoichiometric slabs in vacuum, at 0 K, with the film strained to the substrate. Indices are on the axes of each space group's standard setting. Each crystal was relaxed beforehand in r²SCAN+rVV10 in VASP. The learned potential PET-MAD ranked its faces and endings, and with D3 chose the arrangement, and but for magnetic metals and some other magnets set the film's thinning and inner displacements and each slab's far face, which DFT holds as they are. r²SCAN+rVV10 in our DFT code (PAW, 480 eV, dipole correction) relaxed up to 6 Å on each side of the interface, and the same atoms of each slab alone, for up to three pairs of endings. The values are those of the pair with the highest work of separation less the cost of its two cuts, which is the potential's less what the bare slabs gain in DFT. Band edges are those of the unstrained bulk crystals in HSE06, plus any spin–orbit shift from r²SCAN in VASP, lined up by the atoms' potentials in each slab's middle, and followed to the interface along any field there.", "check_against_measurements": {"summary": "The barriers were compared with published measurements on 249 pairs, whatever face was measured and with a pair's two barriers related by its measured gap, and were 0.45 eV off for electrons and 0.53 for holes (root mean square), with the largest misses on wide gaps. Their differences between two substrates under one metal beat predicting none, though for electrons only narrowly without the gaps of over 5 eV, but those between two metals on one substrate didn't: they were 0.44 eV off against 0.38, though 70% of those measured at 0.2 eV or more had the right sign. The works were compared with those of 62 pairs, mostly from liquid drops on ceramics or glass and then raised by 28% (the median by which the solid metals' calculated surface energies exceed their liquids' measured surface tensions), and were 0.76 J/m² too high on average, most of all on nitrides, SiC and diamond, and their differences were worse than predicting none (1.04 against 0.54 J/m²). The dipole is unchecked. Where two metals' barriers were calculated to differ by 0.65 eV or more, the measured difference was typically a third of that, so a ranking of metals is the calculation's, and may not hold in real contacts. The 25 electron barriers that were calculated at 0.6 eV or less, with 1.5 eV or more for holes, were 0.5 eV too low on average. About a fifth of the library was added after this comparison: most of its magnets, ordered alloys and semimetals, every crystal of over 24 atoms, and those with Pr, Nd or a noble gas. Eleven electron barriers with those metals, seven of them Cr's, were then 0.77 eV off, or 0.43 without Cr on BN, which was 2.2 eV too low. Three more were stopped unfinished.", "properties": {"electron barrier": {"bar": "missed, with an error in a change of substrate of 0.63 eV, against a bar of 0.40 and 1.31 for predicting no change", "least_change_taken_as_resolved": "0.65 eV"}, "hole barrier": {"bar": "missed, with an error in a change of substrate of 0.80 eV, against a bar of 0.40 and 1.71 for predicting no change", "least_change_taken_as_resolved": "0.8 eV"}}, "failed": {"a barrier's change between two metals on one substrate": "an error of 0.44 eV, against a bar of 0.40 and 0.38 for predicting no change", "work of separation": "an error in a change of 1.04 J/m², against a bar of 0.45 and 0.54 for predicting no change"}}, "known_limit": "Against measurements of liquid metals on crystals with a gap, this method's works of separation did worse than predicting no change. They are those of ideal, clean faces, and can be many times the measured ones, above all on diamond, SiC and nitrides. Our DFT code often warns that a k-mesh, which is shifted off Γ, lacks the crystal's symmetry. For 107 bulk crystals with that warning, the HSE06 gaps were within 0.1 eV of VASP's. Its effect on the slabs is untested.", "warnings": ["Nothing tests how far the two crystals would react in time, or whether this interface could be grown. Other faces, endings or oxygen contents can give very different values."], "caution": "Some of these results are doubtful; see the notes after them.", "substrate": {"formula": "CaS", "space_group": "Fm-3m", "lattice_lengths_A": [5.684, 5.684, 5.684], "face": "(100)", "cells_in_the_ending": 1, "outer_planes_before_relaxing": "CaS, CaS at 2.8 Å", "on_the_relaxed_bare_face": "each element's outermost atom lies at a depth of 0.0 Å for S and 0.1 Å for Ca", "hse06_gap_eV": 3.4, "r2scan_rvv10_gap_without_spin_orbit_coupling_eV": 2.75, "spin_orbit_coupling_included": false, "bare_ionisation_energy_eV": 5.34, "bare_electron_affinity_eV": 1.94}, "film": {"formula": "Pd4S", "space_group": "P-42_1c", "lattice_lengths_A": [5.136, 5.136, 5.599], "face": "(001)", "cells_in_the_ending": 1, "outer_planes_before_relaxing": "Pd₂, Pd₂ at 1.0 Å, S at 1.9 Å, Pd₂ at 2.8 Å", "on_the_relaxed_bare_face": "each element's outermost atom lies at a depth of 0.0 Å for Pd and 1.7 Å for S", "note": "The lattice lengths are the unstrained crystal's, and the bare levels the strained film's.", "bare_work_function_eV": 4.73}, "fit": "5 cells of Pd₄S(001) on 8 of CaS(100), with [120] along [001], in 129.2 Å² and 237 atoms; the film is strained by −1.0% and −1.0% in the plane and +1.6% along its normal", "values": {"electron_barrier_eV": 1.52, "hole_barrier_eV": 1.88, "work_of_separation_J_per_m2": 1.43, "shortest_distance_across_A": 2.33, "interface_dipole_eV": 1.27}, "standard_errors": {}, "definitions": {"electron_barrier_eV": "The substrate's conduction edge less the Fermi level.", "hole_barrier_eV": "The Fermi level less the substrate's valence edge.", "work_of_separation_J_per_m2": "The energy to part the interface into two relaxed slabs, with the film still strained.", "shortest_distance_across_A": "The shortest distance between an atom of the substrate and one of the film.", "interface_dipole_eV": "How far joining raises the film's levels against the substrate's, from where a common vacuum level puts them."}, "search": ["the learned potential PET-MAD, with D3's dispersion, relaxed 30 placings of 3 pairs of endings, and has a work of separation of 1.57 J/m² for this one", "CaS ends, before relaxing and in one cell of its face, in CaS, CaS at 2.8 Å", "Pd₄S ends, before relaxing and in one cell of its face, in Pd₂, Pd₂ at 1.0 Å, S at 1.9 Å, Pd₂ at 2.8 Å"], "other_endings": ["in the same DFT with Pd₄S ending in Pd₂, S at 0.9 Å, Pd₂ at 1.8 Å, Pd₂ at 2.8 Å, which ranks 0.27 J/m² behind: electron barrier 1.56 eV, hole barrier 1.83 eV, dipole +1.44 eV and work of separation 1.24 J/m², with a bare work function of 4.94 eV for Pd₄S and Pd–S nearest across (its joined cell's furthest atom, of Pd, moved 0.91 Å)", "in the same DFT with Pd₄S ending in S, Pd₂ at 0.9 Å, Pd₂ at 1.9 Å, S at 2.8 Å, which ranks 0.74 J/m² behind: electron barrier 1.93 eV, hole barrier 1.46 eV, dipole +1.43 eV and work of separation 0.67 J/m², with a bare work function of 5.31 eV for Pd₄S and Pd–S nearest across (its joined cell's furthest atom, of Pd, moved 1.20 Å; less sure, for the start of a reaction or of mixing)"], "bonding": "shortest distance across 2.33 Å (Pd–S, the film's atom first); contacts within 1.17 times their covalent radii and 0.7 Å of both atoms' shortest: Pd–S 6.2 per nm² at 2.33–2.44 Å, Pd–Ca 10.8 per nm² at 2.82–3.64 Å", "structure": {"cell_A": [[8.039, 8.039, 0.0], [-8.039, 8.039, 0.0], [0.0, 0.0, 46.08]], "symbols": "Ca S Ca S Ca S Ca S Ca S Ca S Ca S Ca S Ca S Ca S Ca S Ca S Ca S Ca S Ca S Ca S Ca S Ca S Ca S Ca S Ca S Ca S Ca S Ca S Ca S Ca S Ca S Ca S Ca S Ca S Ca S Ca S Ca S Ca S Ca S Ca S Ca S Ca S Ca S Ca S Ca S Ca S Ca S Ca S Ca S Ca S Ca S Ca S Ca S Ca S Ca S Ca S Ca S Ca S Ca S Ca S S Pd Pd Pd Pd S Pd Pd Pd Pd S Pd Pd Pd Pd S Pd Pd Pd Pd S Pd Pd Pd Pd S Pd Pd Pd Pd S Pd Pd Pd Pd S Pd Pd Pd Pd S Pd Pd Pd Pd S Pd Pd Pd Pd S Pd Pd Pd Pd S Pd Pd Pd Pd S Pd Pd Pd Pd S Pd Pd Pd Pd S Pd Pd Pd Pd S Pd Pd Pd Pd S Pd Pd Pd Pd S Pd Pd Pd Pd S Pd Pd Pd Pd S Pd Pd Pd Pd S Pd Pd Pd Pd S Pd Pd Pd Pd S Pd Pd Pd Pd S Pd Pd Pd Pd S Pd Pd Pd Pd", "substrate_atoms": 112, "positions_from_the_learned_potential_A": [[-4.02, 4.02, 6.94], [-2.01, 6.03, 6.85], [-2.01, 6.03, 9.69], [4.02, 12.06, 9.73], [4.02, 12.06, 12.55], [-2.01, 6.03, 12.55], [-2.01, 6.03, 15.39], [4.02, 12.06, 15.39], [4.02, 12.06, 18.24], [-2.01, 6.03, 18.24], [-2.01, 6.05, 21.09], [-4.02, 4.03, 21.04], [3.93, 12.04, 23.81], [-2.06, 6.06, 23.98], [-4.02, 8.04, 6.94], [-2.01, 10.05, 6.85], [-2.01, 10.05, 9.69], [-4.02, 8.04, 9.73], [-4.02, 8.04, 12.55], [-2.01, 10.05, 12.55], [-2.01, 10.05, 15.39], [-4.02, 8.04, 15.39], [-4.02, 8.04, 18.24], [-2.01, 10.05, 18.24], [-2.0, 10.06, 21.05], [-4.01, 8.05, 21.08], [-4.02, 8.09, 23.97], [-1.97, 10.08, 23.8], [-8.04, 8.04, 6.94], [-6.03, 10.05, 6.85], [-6.03, 10.05, 9.69], [0.0, 16.08, 9.73], [0.0, 0.0, 12.55], [2.01, 2.01, 12.55], [2.01, 2.01, 15.39], [0.0, 0.0, 15.39], [0.0, 0.0, 18.24], [-6.03, 10.05, 18.24], [2.01, 2.03, 21.07], [8.03, 8.05, 21.04], [-0.01, 0.04, 23.83], [1.98, 2.02, 23.86], [0.0, 4.02, 6.94], [2.01, 6.03, 6.85], [2.01, 6.03, 9.69], [0.0, 4.02, 9.73], [-0.0, 4.02, 12.55], [2.01, 6.03, 12.55], [2.01, 6.03, 15.39], [-0.0, 4.02, 15.39], [-0.0, 4.02, 18.24], [2.01, 6.03, 18.24], [2.01, 6.0, 21.04], [-0.03, 4.02, 21.11], [-0.12, 4.01, 24.03], [1.99, 5.94, 23.78], [0.0, 8.04, 6.94], [2.01, 10.05, 6.85], [2.01, 10.05, 9.69], [0.0, 8.04, 9.73], [-0.0, 8.04, 12.55], [2.01, 10.05, 12.55], [2.01, 10.05, 15.39], [-0.0, 8.04, 15.39], [0.0, 8.04, 18.24], [2.01, 10.05, 18.24], [2.01, 10.02, 21.07], [0.01, 8.03, 21.09], [0.08, 8.05, 23.97], [2.03, 10.0, 23.9], [0.0, 12.06, 6.94], [-6.03, 6.03, 6.85], [-6.03, 6.03, 9.69], [0.0, 12.06, 9.73], [0.0, 12.06, 12.55], [-6.03, 6.03, 12.55], [2.01, 14.07, 15.39], [0.0, 12.06, 15.39], [0.0, 12.06, 18.24], [-6.03, 6.03, 18.24], [-6.03, 6.05, 21.03], [0.02, 12.06, 21.1], [0.05, 12.05, 24.01], [-5.98, 6.06, 23.78], [-4.02, 12.06, 6.94], [-2.01, 14.07, 6.85], [-2.01, 14.07, 9.69], [-4.02, 12.06, 9.73], [-4.02, 12.06, 12.55], [-2.01, 14.07, 12.55], [-2.01, 14.07, 15.39], [-4.02, 12.06, 15.39], [-4.02, 12.06, 18.24], [-2.01, 14.07, 18.24], [-2.0, 14.04, 21.09], [-4.01, 12.06, 21.1], [-4.01, 12.01, 24.07], [-1.96, 14.08, 23.97], [4.02, 8.04, 6.94], [-2.01, 2.01, 6.85], [-2.01, 2.01, 9.69], [4.02, 8.04, 9.73], [4.02, 8.04, 12.55], [-2.01, 2.01, 12.55], [6.03, 10.05, 15.39], [4.02, 8.04, 15.39], [4.02, 8.04, 18.24], [-2.01, 2.01, 18.24], [6.01, 10.05, 21.06], [4.03, 8.02, 21.05], [4.08, 7.99, 23.86], [5.96, 10.04, 23.9], [1.26, 2.07, 39.23], [-0.82, 1.54, 38.41], [-4.69, 10.64, 38.41], [0.97, 3.64, 37.52], [-6.48, 8.54, 37.53], [-0.34, 5.29, 36.5], [-5.28, 10.38, 35.66], [-0.22, 1.8, 35.65], [-6.21, 8.03, 34.61], [0.71, 4.15, 34.61], [1.27, 2.07, 33.74], [-0.8, 1.51, 32.85], [-4.7, 10.67, 32.85], [0.99, 3.6, 31.79], [-6.48, 8.57, 31.78], [-0.36, 5.28, 30.94], [-5.27, 10.38, 30.05], [-0.24, 1.78, 30.03], [-6.32, 8.0, 28.73], [0.68, 4.22, 29.08], [1.28, 2.16, 28.1], [-0.74, 1.56, 27.18], [-4.56, 10.68, 27.35], [1.33, 3.98, 26.49], [-6.32, 9.08, 26.02], [-1.96, 8.51, 39.23], [-4.04, 7.97, 38.41], [0.13, 9.03, 38.41], [-2.25, 10.07, 37.52], [-1.66, 6.93, 37.53], [-3.56, 11.72, 36.5], [-0.46, 8.77, 35.66], [-3.44, 8.23, 35.65], [-1.39, 6.42, 34.61], [-2.5, 10.58, 34.61], [-1.95, 8.5, 33.74], [-4.01, 7.94, 32.85], [0.12, 9.06, 32.85], [-2.23, 10.03, 31.79], [-1.65, 6.97, 31.78], [-3.5, 11.73, 30.87], [-0.41, 8.73, 30.03], [-3.51, 8.28, 30.0], [-1.58, 6.46, 28.99], [-2.33, 10.65, 28.85], [-1.94, 8.52, 27.97], [-4.07, 7.98, 27.16], [0.11, 9.27, 27.17], [-2.24, 10.13, 26.11], [-1.66, 7.13, 26.12], [-0.35, 13.33, 39.23], [-2.43, 12.79, 38.41], [1.74, 13.85, 38.41], [-0.64, 14.89, 37.52], [-0.05, 11.76, 37.53], [6.09, 8.51, 36.5], [1.15, 13.59, 35.66], [-1.83, 13.05, 35.65], [0.22, 11.24, 34.61], [7.14, 7.36, 34.61], [-0.34, 13.32, 33.74], [-2.4, 12.76, 32.85], [1.73, 13.88, 32.85], [-0.62, 14.85, 31.79], [-0.05, 11.79, 31.78], [6.09, 8.5, 30.9], [1.11, 13.63, 30.01], [-1.83, 13.05, 29.97], [0.38, 11.17, 29.17], [6.94, 7.39, 28.89], [0.37, 14.04, 27.86], [-3.01, 12.85, 26.84], [1.76, 14.28, 26.12], [-1.07, 14.68, 26.14], [-0.45, 12.09, 26.94], [-3.56, 3.68, 39.23], [2.39, 11.19, 38.41], [-1.48, 4.21, 38.41], [-3.86, 5.24, 37.52], [4.77, 10.15, 37.53], [-5.17, 6.9, 36.5], [-2.06, 3.95, 35.66], [2.99, 11.44, 35.65], [5.04, 9.64, 34.61], [-4.11, 5.76, 34.61], [-3.55, 3.68, 33.74], [2.42, 11.15, 32.85], [-1.49, 4.24, 32.85], [-3.84, 5.21, 31.79], [4.78, 10.18, 31.78], [-5.13, 6.9, 30.91], [-2.07, 4.01, 30.02], [3.02, 11.39, 30.04], [5.1, 9.7, 28.97], [-4.33, 5.78, 28.92], [-3.51, 3.69, 27.97], [2.32, 11.62, 27.23], [-1.3, 4.36, 27.21], [-3.66, 5.35, 26.29], [5.01, 10.45, 26.1], [2.87, 6.9, 39.23], [0.79, 6.36, 38.41], [4.95, 7.42, 38.41], [2.57, 8.46, 37.52], [3.17, 5.33, 37.53], [1.26, 10.11, 36.5], [4.37, 7.16, 35.66], [1.38, 6.62, 35.65], [3.44, 4.81, 34.61], [2.32, 8.97, 34.61], [2.88, 6.89, 33.74], [0.81, 6.33, 32.85], [4.95, 7.45, 32.85], [2.59, 8.42, 31.79], [3.17, 5.36, 31.78], [1.29, 10.09, 30.96], [4.36, 7.21, 30.02], [1.37, 6.65, 30.1], [3.42, 4.83, 28.99], [2.34, 9.01, 28.78], [2.86, 6.88, 28.12], [0.63, 6.55, 27.42], [4.74, 7.77, 27.12], [2.52, 9.18, 26.08], [2.79, 6.2, 25.93]], "relaxed_positions_A": [[-4.02, 4.02, 6.94], [-2.01, 6.03, 6.85], [-2.01, 6.03, 9.69], [4.02, 12.06, 9.73], [4.02, 12.06, 12.55], [-2.01, 6.03, 12.55], [-2.01, 6.03, 15.39], [4.02, 12.06, 15.39], [4.02, 12.06, 18.24], [-2.01, 6.03, 18.24], [-2.02, 6.06, 21.09], [-4.03, 4.02, 21.03], [3.94, 12.03, 23.79], [-2.08, 6.04, 23.99], [-4.02, 8.04, 6.94], [-2.01, 10.05, 6.85], [-2.01, 10.05, 9.69], [-4.02, 8.04, 9.73], [-4.02, 8.04, 12.55], [-2.01, 10.05, 12.55], [-2.01, 10.05, 15.39], [-4.02, 8.04, 15.39], [-4.02, 8.04, 18.24], [-2.01, 10.05, 18.24], [-2.01, 10.05, 21.05], [-4.03, 8.05, 21.09], [-4.02, 8.09, 23.99], [-1.99, 10.09, 23.78], [-8.04, 8.04, 6.94], [-6.03, 10.05, 6.85], [-6.03, 10.05, 9.69], [0.0, 16.08, 9.73], [0.0, 0.0, 12.55], [2.01, 2.01, 12.55], [2.01, 2.01, 15.39], [0.0, 0.0, 15.39], [0.0, 0.0, 18.24], [-6.03, 10.05, 18.24], [2.01, 2.03, 21.08], [8.03, 8.05, 21.05], [-0.02, 0.04, 23.83], [1.96, 2.03, 23.9], [0.0, 4.02, 6.94], [2.01, 6.03, 6.85], [2.01, 6.03, 9.69], [0.0, 4.02, 9.73], [0.0, 4.02, 12.55], [2.01, 6.03, 12.55], [2.01, 6.03, 15.39], [0.0, 4.02, 15.39], [0.0, 4.02, 18.24], [2.01, 6.03, 18.24], [2.01, 6.0, 21.05], [-0.04, 4.02, 21.1], [-0.14, 4.0, 24.0], [1.97, 5.93, 23.79], [0.0, 8.04, 6.94], [2.01, 10.05, 6.85], [2.01, 10.05, 9.69], [0.0, 8.04, 9.73], [0.0, 8.04, 12.55], [2.01, 10.05, 12.55], [2.01, 10.05, 15.39], [0.0, 8.04, 15.39], [0.0, 8.04, 18.24], [2.01, 10.05, 18.24], [2.0, 10.02, 21.06], [-0.0, 8.03, 21.09], [0.06, 8.05, 23.98], [2.0, 10.02, 23.89], [0.0, 12.06, 6.94], [-6.03, 6.03, 6.85], [-6.03, 6.03, 9.69], [0.0, 12.06, 9.73], [0.0, 12.06, 12.55], [-6.03, 6.03, 12.55], [2.01, 14.07, 15.39], [0.0, 12.06, 15.39], [0.0, 12.06, 18.24], [-6.03, 6.03, 18.24], [-6.03, 6.05, 21.05], [0.02, 12.06, 21.09], [0.03, 12.06, 23.98], [-5.99, 6.06, 23.84], [-4.02, 12.06, 6.94], [-2.01, 14.07, 6.85], [-2.01, 14.07, 9.69], [-4.02, 12.06, 9.73], [-4.02, 12.06, 12.55], [-2.01, 14.07, 12.55], [-2.01, 14.07, 15.39], [-4.02, 12.06, 15.39], [-4.02, 12.06, 18.24], [-2.01, 14.07, 18.24], [-2.0, 14.05, 21.08], [-4.01, 12.06, 21.1], [-4.01, 12.02, 24.06], [-1.97, 14.09, 23.95], [4.02, 8.04, 6.94], [-2.01, 2.01, 6.85], [-2.01, 2.01, 9.69], [4.02, 8.04, 9.73], [4.02, 8.04, 12.55], [-2.01, 2.01, 12.55], [6.03, 10.05, 15.39], [4.02, 8.04, 15.39], [4.02, 8.04, 18.24], [-2.01, 2.01, 18.24], [6.01, 10.05, 21.05], [4.02, 8.02, 21.05], [4.05, 7.98, 23.86], [5.95, 10.03, 23.9], [1.28, 2.1, 39.23], [-0.8, 1.57, 38.42], [-4.67, 10.67, 38.41], [0.98, 3.67, 37.52], [-6.46, 8.57, 37.53], [-0.33, 5.32, 36.5], [-5.26, 10.41, 35.66], [-0.21, 1.83, 35.66], [-6.19, 8.06, 34.61], [0.73, 4.18, 34.61], [1.29, 2.1, 33.74], [-0.78, 1.54, 32.85], [-4.68, 10.7, 32.85], [1.0, 3.63, 31.79], [-6.46, 8.6, 31.78], [-0.34, 5.3, 30.93], [-5.25, 10.41, 30.07], [-0.21, 1.81, 30.05], [-6.31, 8.0, 28.77], [0.67, 4.23, 29.04], [1.29, 2.14, 28.14], [-0.72, 1.66, 27.16], [-4.58, 10.64, 27.37], [1.29, 3.9, 26.43], [-6.34, 9.01, 26.03], [-1.94, 8.53, 39.23], [-4.02, 8.0, 38.42], [0.15, 9.06, 38.41], [-2.23, 10.1, 37.52], [-1.64, 6.96, 37.53], [-3.54, 11.75, 36.5], [-0.44, 8.8, 35.66], [-3.42, 8.26, 35.66], [-1.37, 6.45, 34.61], [-2.48, 10.61, 34.61], [-1.93, 8.53, 33.74], [-3.99, 7.97, 32.85], [0.14, 9.09, 32.85], [-2.21, 10.06, 31.79], [-1.64, 7.0, 31.78], [-3.46, 11.77, 30.85], [-0.4, 8.78, 30.05], [-3.46, 8.29, 30.01], [-1.49, 6.49, 29.0], [-2.33, 10.67, 28.88], [-1.97, 8.54, 27.99], [-4.08, 7.96, 27.18], [0.09, 9.21, 27.2], [-2.25, 10.06, 26.1], [-1.68, 7.13, 26.13], [-0.33, 13.36, 39.23], [-2.41, 12.82, 38.42], [1.76, 13.88, 38.41], [-0.62, 14.92, 37.52], [-0.03, 11.79, 37.53], [6.1, 8.54, 36.5], [1.17, 13.62, 35.66], [-1.81, 13.08, 35.66], [0.24, 11.27, 34.61], [7.16, 7.39, 34.61], [-0.32, 13.35, 33.74], [-2.38, 12.79, 32.85], [1.75, 13.91, 32.85], [-0.6, 14.88, 31.79], [-0.03, 11.82, 31.78], [6.09, 8.51, 30.89], [1.18, 13.65, 30.01], [-1.79, 13.1, 29.95], [0.41, 11.2, 29.15], [6.96, 7.47, 28.84], [0.28, 13.94, 27.92], [-2.98, 12.79, 26.87], [1.69, 14.22, 26.2], [-1.1, 14.66, 26.15], [-0.44, 12.02, 26.88], [-3.54, 3.71, 39.23], [2.41, 11.22, 38.42], [-1.46, 4.24, 38.41], [-3.84, 5.27, 37.52], [4.79, 10.18, 37.53], [-5.15, 6.93, 36.5], [-2.04, 3.98, 35.66], [3.01, 11.47, 35.66], [5.06, 9.66, 34.61], [-4.09, 5.79, 34.61], [-3.54, 3.71, 33.74], [2.44, 11.18, 32.85], [-1.47, 4.27, 32.85], [-3.82, 5.24, 31.79], [4.8, 10.21, 31.78], [-5.11, 6.94, 30.91], [-2.06, 4.02, 30.02], [3.05, 11.41, 30.04], [5.12, 9.71, 28.94], [-4.24, 5.79, 28.94], [-3.46, 3.74, 27.97], [2.39, 11.6, 27.23], [-1.34, 4.42, 27.16], [-3.71, 5.37, 26.24], [4.98, 10.45, 26.09], [2.89, 6.93, 39.23], [0.81, 6.39, 38.42], [4.97, 7.45, 38.41], [2.59, 8.49, 37.52], [3.19, 5.36, 37.53], [1.28, 10.14, 36.5], [4.39, 7.19, 35.66], [1.4, 6.65, 35.66], [3.45, 4.84, 34.61], [2.34, 9.0, 34.61], [2.9, 6.92, 33.74], [0.83, 6.36, 32.85], [4.96, 7.48, 32.85], [2.61, 8.45, 31.79], [3.19, 5.39, 31.78], [1.32, 10.12, 30.94], [4.36, 7.22, 30.0], [1.38, 6.67, 30.09], [3.4, 4.83, 28.97], [2.38, 9.03, 28.79], [2.85, 6.9, 28.12], [0.65, 6.5, 27.38], [4.72, 7.77, 27.1], [2.49, 9.15, 26.06], [2.84, 6.12, 25.95]], "largest_force_eV_per_A": 0.036}, "notes_on_the_results": {"warnings": ["The crystals have begun to react or mix, and the values include that. These atoms have lost at least half of their shortest bonds to their own crystal, and are bonded to the other: 1 Pd of Pd₄S (from S to Ca)."]}, "run_times": ["structure search with the learned potential PET-MAD and D3 (237 atoms): 393 s on 16 vCPUs (AMD EPYC).", "r²SCAN+rVV10 potentials and edges of a bulk crystal in our DFT code (2 atoms): 4 s on 16 vCPUs (AMD EPYC).", "HSE06 band edges of a bulk crystal in our DFT code (2 atoms): 10 s on 16 vCPUs (Intel Xeon).", "r²SCAN+rVV10 relaxation of a slab in our DFT code, 7 runs (112 to 237 atoms): 75 to 2,534 s each on 16 vCPUs (AMD EPYC, Intel Xeon).", "r²SCAN+rVV10 single point of a slab in our DFT code, 3 runs (237 atoms): 722 to 985 s each on 60 vCPUs (Intel Xeon).", "r²SCAN+rVV10 single point of a slab in our DFT code, 4 runs (112 to 125 atoms): 265 to 444 s each on 16 vCPUs (AMD EPYC, Intel Xeon)."]}